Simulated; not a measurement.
{"capacitor": "A film of polar (Pca2₁) ZrO₂ (001), 8 cation planes thick, at the polar bulk's lattice, between RuAl(110) electrodes, polarised upwards, with one O moved from the film's outermost layer into the electrode at the top face", "model": "It's a periodic stack at 0 K, which starts as one domain with abrupt, coherent interfaces, though the search may move their outermost anions. One slab of the electrode joins the film's top to the next image's bottom, which shorts the capacitor. The cell's area is 80.0 Å², each plane has 6 of the film's cations, and the electrodes are strained onto it. Unless a change is named, the film starts stoichiometric, with each face ending in half of a plane of O, one for each outermost cation. Polarisation is counted from the cubic fluorite's, with every O kept between its two planes of cations.", "method": "Plane-wave PAW DFT in VASP 6.6.1 at 520 eV, with 2 irreducible k-points, Gaussian smearing of 0.15 eV and no spin. For each face the learned potential PET-MAD proposed structures, from a basin-hopping search of the registry and the outermost atoms' places, at one orientation of the electrode. Where it found several low ones, they were ranked by three DFT steps each, in a film of 6 cation planes whose middle was held as in the bulk. The whole stack's atoms and its third cell vector were then relaxed in r²SCAN+rVV10, with PET-MAD proposing the steps. Every other method is a single point on that structure. In that relaxed stack PET-MAD tried 18 anions to take and 24 places for the atom. After three DFT steps its best starts had 0.00 eV and 0.56 eV over the one that was relaxed in r²SCAN+rVV10, as a neutral cell. The defect repeats every 80 Å² (1.3×10¹⁴ cm⁻²), with its nearest image 5.3 Å away. A defect can trade electrons with the electrodes, and a charged one is then a sheet of charge, which can cost more than a dilute one would. No atom enters or leaves the cell. Where atoms took each other's sites, the defect is given where it ended. The emptied site is carried with the cation planes beside it. The bands' shifts are those of the electrostatic potential at the cations. A barrier is the distance from the Fermi level to the film's band edge, extrapolated to its outermost cations along the straight line of the electrostatic potential at its middle's atoms, whose slope is the field. In a polar (001) fluorite that line is fitted with a tail from each face, which falls to 31% a plane, so its field is the one that the middle would have without the faces' distortions. r²SCAN+rVV10's edges are those of a crystal that repeats the film's middle, on a Γ-centred mesh and without spin–orbit coupling. A layer's offset is null where it lacks a fifth or more of the bulk's anions. The outermost layer has the O on both sides of the outermost cations.", "known_errors": "Against measurements of which electrode takes more oxygen from Hf₀.₅Zr₀.₅O₂, three of four pairs are in the right order, which just misses our mark. TiN rightly comes before RuO₂, Mo and Pt, but W wrongly comes after Pt, by 0.3 eV (9%). Faces of nearly the same energy can have very different barriers, and the search can miss a lower one. Between HfO₂, Hf₀.₅Zr₀.₅O₂ and ZrO₂ on one electrode, beyond the usual shift between those films, 30% of the barriers differed by over 0.25 eV (14% of their mean), and the worst by 2.5 eV, which can reverse the change on switching. So such a difference may come from the face that was found, and not from the film or electrode.", "numerical_checks": "The relaxation took 5 DFT points, and left a largest force of 0.026 eV/Å. A single point with spin ended with moments of up to 0.61 µB, on Ru, and an energy 0.040 eV a cell lower.", "the_film's_bulk": {"lattice": "stress-free", "atoms_in_its_cell": 12, "that_cell's_r²SCAN+rVV10_edges_A": [5.269, 5.059, 5.081], "angles_deg": [90.0, 90.0, 90.0], "gaps_eV": {"r²SCAN+rVV10": 4.39, "PBEsol": 3.83, "LDA": 3.79, "RPBE": 3.93, "TASK": 5.1, "HSE06": 5.53}, "the_polar_phase's_r²SCAN+rVV10_polarisation_across_the_film_uC_per_cm2": 54.3, "its_PBEsol_optical_permittivity": 5.43}, "the_electrodes": {"crystal": "CsCl-type RuAl", "face": "RuAl(110)", "r²SCAN+rVV10_bulk_a_b_c_A": [2.981, 2.981, 2.981], "principal_strains_to_fit_the_film_percent": [3.9, 2.1], "atomic_planes": 5, "atoms_in_its_first_plane": {"Al": 6, "Ru": 6}}, "energy_to_make_it_eV": {"r²SCAN+rVV10": 1.96, "PBEsol": 1.88, "LDA": 1.69, "RPBE": 2.24, "the_methods_agree_in_sign": "yes", "PBEsol_on_a_finer_k-mesh": 1.85, "r²SCAN+rVV10_with_spin": 1.93}, "without_the_defect": {"outcome": "It stays polar, with 107% of the bulk's polarisation across its middle.", "r²SCAN+rVV10_barriers_at_the_bottom_and_top_eV": {"for_electrons": [1.52, 1.92], "for_holes": [2.89, 2.49]}, "r²SCAN+rVV10_upward_field_MV_per_cm": 2.2}, "r²SCAN+rVV10_surroundings": {"the_emptied_site": {"height_above_the_bottom_cation_plane_A": 17.89, "its_nearest_atoms_before_A": "Zr 1.99; Zr 2.06; Ru 2.23; O 2.73; O 2.76; O 2.79; O 2.81; O 2.82", "and_after_A": "Zr 1.73; O 1.84; Zr 2.19; Ru 2.52; O 2.54; Ru 2.67; O 2.71; O 2.81"}, "the_moved_or_added_atom": {"height_above_the_bottom_cation_plane_A": 21.37, "its_nearest_atoms_A": "Al 1.85; Al 1.87; Ru 2.08; Ru 2.31; Ru 2.35; Al 2.73; Ru 2.87; Al 2.99", "Bader_charge_e": -1.41, "depth_past_the_electrode's_first_plane_of_metal_A": 1.38}, "electrons_that_the_electrode's_own_atoms_gain_at_the_bottom_and_top_by_Bader": [0.0, -0.74], "cation_planes_from_the_bottom": {"height_A": [0.0, 2.51, 5.06, 7.6, 10.13, 12.66, 15.19, 17.61], "cations'_offset_above_their_layer's_anions_A": [null, 0.29, 0.3, 0.3, 0.3, 0.3, 0.31, null], "that_offset_in_the_bulk_A": [0.29, 0.29, 0.29, 0.29, 0.29, 0.29, 0.29, 0.29], "states_at_the_Fermi_level_per_eV_and_cation": [0.061, 0.0033, 0.00025, 1.9e-05, 3.5e-05, 0.00043, 0.0049, 0.094], "cations'_mean_Bader_charge_e": [2.5, 2.68, 2.68, 2.68, 2.68, 2.68, 2.67, 2.27], "that_offset_without_the_defect_A": [null, 0.3, 0.31, 0.31, 0.31, 0.32, 0.33, null], "the_defect's_shift_of_the_bands_against_the_Fermi_level_eV": [-0.04, -0.08, -0.12, -0.16, -0.2, -0.25, -0.27, -0.2]}}, "r²SCAN+rVV10_structure": {"formula": "O96Zr48Al30Ru30", "cell_A": [[5.269, 0.0, 0.0], [0.0, 15.177, 0.0], [1.261, -0.907, 31.007]], "only_these_atoms_are_printed": "those within 4.5 Å of the defect", "the_emptied_site_x_y_z_A": [4.79, 10.96, 17.89], "atoms_x_y_z_A": "O 4.65 11.09 13.44; Zr 5.17 9.97 15.15; Zr 2.56 12.89 15.25; O 1.07 11.61 15.77; O 3.87 11.31 16.34; O 3.96 8.69 16.44; O 1.29 9.12 16.56; O 1.31 14.09 16.61; O 3.95 13.86 16.64; Zr 0.08 12.52 17.41; O 4.82 5.67 17.42; Zr 0.18 7.61 17.58; Zr 0.10 2.70 17.64; Zr 2.82 10.02 17.66; O 1.87 11.79 18.35; O 1.95 2.01 18.41; Ru 5.19 4.81 19.36; Ru 2.04 7.01 19.80; Ru 3.84 9.51 19.92; Ru 3.85 1.98 19.93; Al 2.96 11.97 19.94; Al 4.84 14.65 19.94; Ru 0.28 12.17 19.96; Al 1.14 9.46 20.17; Al 1.30 1.87 20.18; Al 2.82 4.50 20.26; Al 4.67 7.16 20.27; O 0.32 4.47 21.37; Al 4.71 10.83 22.04; Ru 0.32 0.67 22.05; Al 4.65 3.07 22.12; Al 1.28 5.87 22.15; Ru 3.84 5.73 22.19; Ru 2.10 3.17 22.19; Ru 0.35 8.25 22.20; Ru 3.84 1.93 24.20; Ru 2.16 6.99 24.22; Al 4.78 6.95 24.24; Al 1.17 1.86 24.24; Ru 0.37 4.42 24.24; Al 2.99 4.46 24.28"}, "notes_on_the_results": {"doubts": ["At one face or both, the electrode's atoms moved by a median of up to 0.6 Å against the film, so the energy includes its sliding or rearranging."]}, "run_times": ["r²SCAN+rVV10 relaxation of the film's bulk crystal in VASP (12 atoms): 608 s on 32 vCPUs (AMD EPYC).", "r²SCAN+rVV10, PBEsol, LDA, RPBE, TASK band edges of the film's bulk crystal in VASP (12 atoms): 92 s on 32 vCPUs (AMD EPYC).", "HSE06 band edges of the film's bulk crystal in VASP (12 atoms): 2,387 s on 32 vCPUs (AMD EPYC).", "r²SCAN+rVV10 Berry phases and PBEsol optical permittivity of the film's bulk crystal in VASP (12 atoms): 736 s on 32 vCPUs (AMD EPYC).", "r²SCAN+rVV10 relaxation of an electrode's bulk crystal in VASP (2 atoms): 301 s on 16 vCPUs (AMD EPYC).", "search for an interface's structure with the learned potential PET-MAD, 2 runs (132 atoms): 456 to 564 s each on 32 vCPUs (Intel Xeon).", "first relaxation of a capacitor with the learned potential PET-MAD, 8 runs (168 to 204 atoms): 14 to 22 s each on 8 vCPUs (AMD EPYC, Intel Xeon).", "r²SCAN+rVV10 relaxation of a capacitor in VASP, with steps from PET-MAD, 11 runs (168 to 204 atoms): 1,271 to 3,810 s each on 32 vCPUs (AMD EPYC, Intel Xeon).", "search for a defect's site with the learned potential PET-MAD (204 atoms): 425 s on 32 vCPUs (AMD EPYC).", "r²SCAN+rVV10 single point of a capacitor in VASP, with Bader charges by critic2, 2 runs (204 atoms): 1,250 to 1,535 s each on 32 vCPUs (AMD EPYC).", "PBEsol, LDA, RPBE single points of a capacitor in VASP, 2 runs (204 atoms): 1,628 to 1,782 s each on 32 vCPUs (AMD EPYC).", "PBEsol single point of a capacitor in VASP, 2 runs (204 atoms): 1,434 to 1,471 s each on 32 vCPUs (AMD EPYC).", "r²SCAN+rVV10 single point of a capacitor with spin in VASP, 2 runs (204 atoms): 3,059 to 4,076 s each on 32 vCPUs (AMD EPYC).", "TASK single point of a capacitor in VASP (204 atoms): 1,580 s on 32 vCPUs (AMD EPYC).", "r²SCAN+rVV10 band edges and Berry phase of a crystal that repeats the film's middle in VASP (12 atoms): 76 s on 32 vCPUs (AMD EPYC)."]}